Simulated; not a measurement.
{"material": "P6₃/mmc Ti₂AlC(0001) on I-42m Cu₂CdGeSe₄(103)", "family": "metals on semiconductors and insulators", "design": {"substrate": "Cu2CdGeSe4", "film": "Ti2AlC", "fit": 1}, "method": "One abrupt interface between two stoichiometric slabs in vacuum, at 0 K, with the film strained to the substrate. Each crystal was relaxed beforehand in r²SCAN+rVV10 in VASP. The learned potential PET-MAD ranked its faces and endings, and with D3 chose the arrangement, and but for a ferromagnet set the film's thinning and inner displacements and each slab's far face, which DFT holds as they are. r²SCAN+rVV10 in our DFT code (PAW, 480 eV, dipole correction) relaxed up to 6 Å on each side of the interface, and the same atoms of each slab alone, for up to three pairs of endings. The values are those of the pair with the highest work of separation less what its two cuts cost in the potential. Band edges are those of the unstrained bulk crystals in HSE06, plus any spin–orbit shift from r²SCAN in VASP, lined up by the atoms' potentials in each slab's middle, and followed to the interface along any field there.", "check_against_measurements": {"summary": "The barriers were compared with published measurements on 249 pairs, whatever face was measured and with a pair's two barriers related by its measured gap, and were 0.45 eV off for electrons and 0.53 for holes (root mean square), with the largest misses on wide gaps. Their differences between two substrates under one metal beat predicting none, though for electrons only narrowly without the gaps of over 5 eV, but those between two metals on one substrate didn't: they were 0.44 eV off against 0.38, though 70% of those measured at 0.2 eV or more had the right sign. The works were compared with those of 62 pairs, mostly from liquid drops on ceramics or glass and then raised by 28% (the median by which the solid metals' calculated surface energies exceed their liquids' measured surface tensions), and were 0.76 J/m² too high on average, most of all on nitrides, SiC and diamond, and their differences were worse than predicting none (1.04 against 0.54 J/m²). The dipole is unchecked. Where two metals' barriers were calculated to differ by 0.65 eV or more, the measured difference was typically a third of that, so a ranking of metals is the calculation's, and may not hold in real contacts. The 25 electron barriers that were calculated at 0.6 eV or less, with 1.5 eV or more for holes, were 0.5 eV too low on average. About a fifth of the library was added after this comparison: most of its magnets, ordered alloys and semimetals, every crystal of over 24 atoms, and those with Pr, Nd or a noble gas. Eleven electron barriers with those metals, seven of them Cr's, were then 0.77 eV off, or 0.43 without Cr on BN, which was 2.2 eV too low. Three more were stopped unfinished.", "properties": {"electron barrier": {"bar": "missed, with an error in a change of substrate of 0.63 eV, against a bar of 0.40 and 1.31 for predicting no change", "least_change_taken_as_resolved": "0.65 eV"}, "hole barrier": {"bar": "missed, with an error in a change of substrate of 0.80 eV, against a bar of 0.40 and 1.71 for predicting no change", "least_change_taken_as_resolved": "0.8 eV"}}, "failed": {"a barrier's change between two metals on one substrate": "an error of 0.44 eV, against a bar of 0.40 and 0.38 for predicting no change", "work of separation": "an error in a change of 1.04 J/m², against a bar of 0.45 and 0.54 for predicting no change"}}, "warnings": ["Nothing tests whether the two crystals would react, or whether this interface could be grown. Other faces, endings or oxygen contents can give very different values."], "caution": "Some of these results are doubtful; see the notes after them.", "substrate": {"formula": "Cu2CdGeSe4", "space_group": "I-42m", "lattice_lengths_A": [5.754, 5.754, 11.037], "face": "(103)", "cells_in_the_ending": 1, "outer_planes_before_relaxing": "Se, Ge at 0.5 Å, CuSe at 1.2 Å, Se at 1.7 Å", "hse06_gap_eV": 0.83, "spin_orbit_coupling_included": true, "bare_ionisation_energy_eV": 5.57, "bare_electron_affinity_eV": 4.74}, "film": {"formula": "Ti2AlC", "space_group": "P6_3/mmc", "lattice_lengths_A": [3.052, 3.052, 13.682], "face": "(0001)", "cells_in_the_ending": 1, "outer_planes_before_relaxing": "Ti, C at 1.1 Å, Ti at 2.3 Å", "bare_work_function_eV": 4.76}, "fit": "14 cells of Ti₂AlC(0001) on 2 of Cu₂CdGeSe₄(103), with [01-10] along [3-1-1], in 117.9 Å² and 240 atoms; the film is strained by +4.8% and −0.4% in the plane and −1.0% along its normal", "values": {"electron_barrier_eV": 0.4, "hole_barrier_eV": 0.42, "work_of_separation_J_per_m2": 3.41, "shortest_distance_across_A": 2.48, "interface_dipole_eV": -0.38}, "standard_errors": {"electron_barrier_eV": 0.2, "hole_barrier_eV": 0.2}, "definitions": {"electron_barrier_eV": "The substrate's conduction edge less the Fermi level.", "hole_barrier_eV": "The Fermi level less the substrate's valence edge.", "work_of_separation_J_per_m2": "The energy to part the interface into two relaxed slabs, with the film still strained.", "shortest_distance_across_A": "The shortest distance between an atom of the substrate and one of the film.", "interface_dipole_eV": "How far joining raises the film's levels against the substrate's, from where a common vacuum level puts them.", "standard_errors": "Rough allowances for tied endings, a field in a slab or charge in r²SCAN's bands. They aren't statistical, and leave out the method's own error."}, "search": ["the learned potential PET-MAD, with D3's dispersion, relaxed 64 placings of 4 pairs of endings, and has a work of separation of 3.54 J/m² for this one", "Cu₂CdGeSe₄ ends, before relaxing and in one cell of its face, in Se, Ge at 0.5 Å, CuSe at 1.2 Å, Se at 1.7 Å", "Ti₂AlC ends, before relaxing and in one cell of its face, in Ti, C at 1.1 Å, Ti at 2.3 Å"], "other_endings": ["in the same DFT with Cu₂CdGeSe₄ ending in Cu, Se at 0.3 Å, Cd at 0.8 Å, Se at 1.2 Å, which ranks 0.20 J/m² behind: electron barrier −0.02 eV, hole barrier 0.85 eV, dipole +0.14 eV and work of separation 3.22 J/m²"], "bonding": "shortest distance across 2.48 Å (Ti–Se, the film's atom first); contacts within 1.17 times their covalent radii and 0.7 Å of both atoms' shortest: Ti–Se 15.3 per nm² at 2.48–2.95 Å, Ti–Ge 5.1 per nm² at 2.54–3.19 Å, Ti–Cu 5.1 per nm² at 2.61–3.20 Å, Ti–Cd 1.7 per nm² at 3.03–3.15 Å", "structure": {"cell_A": [[2.877, 10.245, 0.0], [-11.508, 0.0, 0.0], [0.0, 0.0, 50.4]], "symbols": "Cu Se Cd Se Cu Se Ge Se Cu Se Cd Se Cu Se Ge Se Cu Se Cd Se Cu Se Ge Se Cu Se Cd Se Cu Se Ge Se Cu Se Cd Se Cu Se Ge Se Cu Se Cd Se Cu Se Ge Se Cu Se Cd Se Cu Se Ge Se Cu Se Cd Se Cu Se Ge Se Cu Se Cd Se Cu Se Ge Se Cu Se Cd Se Cu Se Ge Se Cu Se Cd Se Cu Se Ge Se Cu Se Cd Se Cu Se Ge Se Cu Se Cd Se Cu Se Ge Se Cu Se Cd Se Cu Se Ge Se Cu Se Cd Se Cu Se Ge Se Cu Se Cd Se Cu Se Ge Se Al Ti C Ti Al Ti C Ti Al Ti C Ti Al Ti C Ti Al Ti C Ti Al Ti C Ti Al Ti C Ti Al Ti C Ti Al Ti C Ti Al Ti C Ti Al Ti C Ti Al Ti C Ti Al Ti C Ti Al Ti C Ti Al Ti C Ti Al Ti C Ti Al Ti C Ti Al Ti C Ti Al Ti C Ti Al Ti C Ti Al Ti C Ti Al Ti C Ti Al Ti C Ti Al Ti C Ti Al Ti C Ti Al Ti C Ti Al Ti C Ti Al Ti C Ti", "substrate_atoms": 128, "positions_from_the_learned_potential_A": [[-5.72, 5.64, 7.59], [-4.08, 4.28, 6.88], [-5.28, 2.1, 7.88], [-3.88, 0.05, 7.27], [-2.47, 9.2, 8.6], [-7.5, 6.76, 8.38], [-2.84, 4.66, 8.88], [-1.62, 2.65, 9.4], [-3.18, 0.67, 9.45], [-4.29, 9.23, 10.04], [-5.74, 7.03, 10.4], [-4.22, 4.91, 10.86], [-5.8, 3.11, 11.15], [-4.43, 1.15, 11.45], [-2.88, 9.47, 11.97], [-7.3, 7.54, 12.51], [-2.88, 5.56, 12.74], [-1.33, 3.76, 13.09], [-2.88, 1.65, 13.52], [-4.2, 9.78, 13.94], [-5.75, 7.98, 14.29], [-4.43, 5.99, 14.52], [-5.75, 4.07, 15.07], [-4.43, 2.15, 15.61], [-5.75, 0.16, 15.84], [-7.08, 8.61, 16.19], [-2.88, 6.49, 16.62], [-1.33, 4.38, 17.04], [-2.88, 2.58, 17.39], [-1.55, 0.6, 17.62], [-5.75, 8.92, 18.17], [-4.43, 7.0, 18.71], [-5.75, 5.01, 18.94], [-4.2, 3.21, 19.29], [-5.75, 1.1, 19.72], [-7.08, 9.23, 20.14], [-2.88, 7.43, 20.49], [-1.55, 5.45, 20.72], [-2.88, 3.52, 21.27], [-1.55, 1.6, 21.81], [-5.75, 9.86, 22.04], [-4.2, 8.06, 22.39], [-5.75, 5.95, 22.82], [-4.2, 3.83, 23.24], [-5.75, 2.04, 23.59], [-4.43, 0.05, 23.82], [-2.88, 8.37, 24.37], [-7.3, 6.45, 24.91], [-2.88, 4.46, 25.14], [-1.29, 2.69, 25.44], [-2.97, 0.72, 26.01], [-4.31, 8.75, 26.28], [-5.64, 6.82, 26.64], [-4.45, 4.78, 26.87], [-6.15, 3.12, 27.69], [-4.66, 1.06, 28.03], [-2.78, 9.14, 28.05], [-7.24, 7.52, 28.33], [-2.42, 4.61, 28.53], [-2.3, 2.42, 30.42], [-4.57, 0.08, 30.19], [-3.97, 8.3, 30.38], [-6.81, 8.7, 30.33], [-4.96, 4.85, 30.45], [0.03, 5.64, 7.59], [-9.83, 4.28, 6.88], [0.47, 2.1, 7.88], [-9.63, 0.05, 7.27], [-8.23, 9.2, 8.6], [-1.74, 6.76, 8.38], [-8.6, 4.66, 8.88], [-7.38, 2.65, 9.4], [-8.93, 0.67, 9.45], [1.47, 9.23, 10.04], [0.01, 7.03, 10.4], [-9.97, 4.91, 10.86], [-0.04, 3.11, 11.15], [-10.18, 1.15, 11.45], [-8.63, 9.47, 11.97], [-1.55, 7.54, 12.51], [-8.63, 5.56, 12.74], [-7.08, 3.76, 13.09], [-8.63, 1.65, 13.52], [1.55, 9.78, 13.94], [0.0, 7.98, 14.29], [1.33, 5.99, 14.52], [0.0, 4.07, 15.07], [-10.18, 2.15, 15.61], [-0.0, 0.16, 15.84], [-1.33, 8.61, 16.19], [-8.63, 6.49, 16.62], [-7.08, 4.38, 17.04], [-8.63, 2.58, 17.39], [-7.3, 0.6, 17.62], [0.0, 8.92, 18.17], [1.33, 7.0, 18.71], [-0.0, 5.01, 18.94], [-9.96, 3.21, 19.29], [-0.0, 1.1, 19.72], [-1.33, 9.23, 20.14], [-8.63, 7.43, 20.49], [-7.3, 5.45, 20.72], [-8.63, 3.52, 21.27], [-7.3, 1.6, 21.81], [-0.0, 9.86, 22.04], [1.55, 8.06, 22.39], [0.0, 5.95, 22.82], [-9.96, 3.83, 23.24], [0.0, 2.04, 23.59], [-10.18, 0.05, 23.82], [-8.63, 8.37, 24.37], [-1.55, 6.45, 24.91], [-8.63, 4.46, 25.14], [-7.1, 2.64, 25.45], [-8.77, 0.7, 26.01], [1.39, 8.74, 26.22], [0.29, 6.67, 26.58], [-9.87, 4.84, 27.15], [-0.21, 3.31, 27.57], [-10.46, 1.18, 28.04], [-8.78, 9.37, 28.07], [-1.38, 7.19, 28.21], [-8.39, 5.58, 29.82], [-7.4, 2.11, 30.43], [-9.51, 0.85, 30.17], [1.51, 9.38, 30.31], [-0.83, 7.97, 30.33], [0.23, 4.62, 30.49], [-7.0, 8.94, 43.52], [-8.32, 10.15, 41.3], [-8.8, 8.44, 40.16], [-7.02, 8.93, 39.03], [-8.33, 10.15, 36.81], [-7.01, 8.93, 34.58], [-8.78, 8.43, 33.45], [-8.29, 10.1, 32.26], [-3.92, 8.21, 43.52], [-5.24, 9.42, 41.3], [-5.72, 7.71, 40.16], [-3.93, 8.2, 39.03], [-5.25, 9.41, 36.81], [-3.94, 8.2, 34.57], [-5.71, 7.71, 33.44], [-5.26, 9.44, 32.3], [-0.84, 7.48, 43.52], [-2.15, 8.69, 41.3], [-2.64, 6.98, 40.16], [-0.85, 7.47, 39.03], [-2.17, 8.68, 36.81], [-0.86, 7.48, 34.58], [-2.63, 6.98, 33.42], [-2.21, 8.72, 32.31], [-10.7, 1.63, 43.52], [-0.51, 2.84, 41.3], [-0.99, 1.13, 40.16], [-10.72, 1.62, 39.03], [-0.52, 2.83, 36.81], [-10.74, 1.61, 34.56], [-0.99, 1.11, 33.37], [-0.51, 2.87, 32.26], [-7.62, 0.89, 43.52], [-8.94, 2.1, 41.3], [-9.42, 0.4, 40.16], [-7.63, 0.88, 39.03], [-8.95, 2.1, 36.81], [-7.64, 0.87, 34.61], [-9.42, 0.39, 33.47], [-8.92, 2.11, 32.41], [-4.54, 0.16, 43.52], [-5.85, 1.37, 41.3], [-3.46, 9.91, 40.16], [-4.55, 0.15, 39.03], [-5.87, 1.36, 36.81], [-4.53, 0.16, 34.56], [-3.48, 9.93, 33.45], [-5.88, 1.38, 32.35], [1.42, 9.67, 43.52], [-2.77, 0.64, 41.3], [-0.38, 9.18, 40.16], [1.41, 9.66, 39.03], [-2.79, 0.63, 36.81], [1.41, 9.67, 34.56], [-0.36, 9.18, 33.43], [-2.76, 0.63, 32.21], [-8.44, 3.82, 43.52], [-9.76, 5.03, 41.3], [-10.24, 3.32, 40.16], [-8.46, 3.81, 39.03], [-9.77, 5.02, 36.81], [-8.44, 3.81, 34.62], [-10.24, 3.33, 33.48], [-9.74, 5.02, 32.39], [-5.36, 3.09, 43.52], [-6.68, 4.3, 41.3], [-7.16, 2.59, 40.16], [-5.37, 3.08, 39.03], [-6.69, 4.29, 36.81], [-5.35, 3.08, 34.57], [-7.14, 2.59, 33.53], [-6.7, 4.26, 32.28], [-2.28, 2.36, 43.52], [-3.59, 3.57, 41.3], [-4.07, 1.86, 40.16], [-2.29, 2.35, 39.03], [-3.61, 3.56, 36.81], [-2.29, 2.34, 34.53], [-4.06, 1.87, 33.39], [-3.6, 3.58, 32.28], [-9.26, 6.75, 43.52], [0.93, 7.96, 41.3], [0.45, 6.25, 40.16], [-9.28, 6.74, 39.03], [0.91, 7.95, 36.81], [-9.26, 6.73, 34.6], [0.47, 6.25, 33.48], [0.95, 7.97, 32.37], [-6.18, 6.02, 43.52], [-7.5, 7.23, 41.3], [-7.98, 5.52, 40.16], [-6.2, 6.01, 39.03], [-7.51, 7.22, 36.81], [-6.18, 6.0, 34.58], [-7.95, 5.49, 33.49], [-7.5, 7.18, 32.38], [-3.1, 5.28, 43.52], [-4.42, 6.49, 41.3], [-4.9, 4.79, 40.16], [-3.11, 5.27, 39.03], [-4.43, 6.49, 36.81], [-3.1, 5.27, 34.54], [-4.89, 4.79, 33.49], [-4.41, 6.52, 32.29], [-0.02, 4.55, 43.52], [-1.33, 5.76, 41.3], [-1.81, 4.05, 40.16], [-0.03, 4.54, 39.03], [-1.35, 5.76, 36.81], [-0.04, 4.53, 34.59], [-1.8, 4.07, 33.39], [-1.21, 5.82, 32.32]], "relaxed_positions_A": [[-5.72, 5.64, 7.59], [-4.08, 4.28, 6.88], [-5.28, 2.1, 7.88], [-3.88, 0.05, 7.27], [-2.47, 9.2, 8.6], [-7.5, 6.76, 8.38], [-2.84, 4.66, 8.88], [-1.62, 2.65, 9.4], [-3.18, 0.67, 9.45], [-4.29, 9.23, 10.04], [-5.74, 7.03, 10.4], [-4.22, 4.91, 10.86], [-5.8, 3.11, 11.15], [-4.43, 1.15, 11.45], [-2.88, 9.47, 11.97], [-7.3, 7.54, 12.51], [-2.88, 5.56, 12.74], [-1.33, 3.76, 13.09], [-2.88, 1.65, 13.52], [-4.2, 9.78, 13.94], [-5.75, 7.98, 14.29], [-4.43, 5.99, 14.52], [-5.75, 4.07, 15.07], [-4.43, 2.15, 15.61], [-5.75, 0.16, 15.84], [-7.08, 8.61, 16.19], [-2.88, 6.49, 16.62], [-1.33, 4.38, 17.04], [-2.88, 2.58, 17.39], [-1.55, 0.6, 17.62], [-5.75, 8.92, 18.17], [-4.43, 7.0, 18.71], [-5.75, 5.01, 18.94], [-4.2, 3.21, 19.29], [-5.75, 1.1, 19.72], [-7.08, 9.23, 20.14], [-2.88, 7.43, 20.49], [-1.55, 5.45, 20.72], [-2.88, 3.52, 21.27], [-1.55, 1.6, 21.81], [-5.75, 9.86, 22.04], [-4.2, 8.06, 22.39], [-5.75, 5.95, 22.82], [-4.2, 3.83, 23.24], [-5.75, 2.04, 23.59], [-4.43, 0.05, 23.82], [-2.88, 8.37, 24.37], [-7.3, 6.45, 24.91], [-2.88, 4.46, 25.14], [-1.34, 2.67, 25.39], [-2.97, 0.66, 25.99], [-4.33, 8.73, 26.29], [-5.76, 6.84, 26.76], [-4.47, 4.83, 26.9], [-6.2, 3.19, 27.7], [-4.62, 1.21, 28.03], [-2.57, 9.28, 27.76], [-7.27, 7.27, 28.64], [-2.4, 4.65, 28.54], [-2.33, 2.42, 30.45], [-4.94, 0.04, 30.14], [-3.93, 8.1, 30.44], [-6.76, 8.94, 30.23], [-4.98, 4.78, 30.51], [0.03, 5.64, 7.59], [-9.83, 4.28, 6.88], [0.47, 2.1, 7.88], [-9.63, 0.05, 7.27], [-8.23, 9.2, 8.6], [-1.74, 6.76, 8.38], [-8.6, 4.66, 8.88], [-7.38, 2.65, 9.4], [-8.93, 0.67, 9.45], [1.47, 9.23, 10.04], [0.01, 7.03, 10.4], [-9.97, 4.91, 10.86], [-0.04, 3.11, 11.15], [-10.18, 1.15, 11.45], [-8.63, 9.47, 11.97], [-1.55, 7.54, 12.51], [-8.63, 5.56, 12.74], [-7.08, 3.76, 13.09], [-8.63, 1.65, 13.52], [1.55, 9.78, 13.94], [0.0, 7.98, 14.29], [1.33, 5.99, 14.52], [0.0, 4.07, 15.07], [-10.18, 2.15, 15.61], [0.0, 0.16, 15.84], [-1.33, 8.61, 16.19], [-8.63, 6.49, 16.62], [-7.08, 4.38, 17.04], [-8.63, 2.58, 17.39], [-7.3, 0.6, 17.62], [0.0, 8.92, 18.17], [1.33, 7.0, 18.71], [0.0, 5.01, 18.94], [-9.96, 3.21, 19.29], [0.0, 1.1, 19.72], [-1.33, 9.23, 20.14], [-8.63, 7.43, 20.49], [-7.3, 5.45, 20.72], [-8.63, 3.52, 21.27], [-7.3, 1.6, 21.81], [0.0, 9.86, 22.04], [1.55, 8.06, 22.39], [0.0, 5.95, 22.82], [-9.96, 3.83, 23.24], [0.0, 2.04, 23.59], [-10.18, 0.05, 23.82], [-8.63, 8.37, 24.37], [-1.55, 6.45, 24.91], [-8.63, 4.46, 25.14], [-7.08, 2.67, 25.46], [-8.71, 0.7, 25.95], [1.53, 8.76, 26.32], [0.29, 6.73, 26.56], [-9.92, 4.82, 27.11], [-0.29, 3.32, 27.48], [-10.47, 1.27, 27.92], [-8.47, 9.3, 28.17], [-1.33, 7.3, 28.23], [-8.32, 4.67, 29.71], [-7.36, 1.38, 30.43], [-10.14, 1.15, 30.24], [1.52, 9.36, 30.33], [-0.8, 8.2, 30.32], [0.15, 4.79, 30.49], [-7.02, 8.92, 43.55], [-8.33, 10.13, 41.34], [-8.81, 8.42, 40.19], [-7.03, 8.91, 39.06], [-8.35, 10.12, 36.84], [-7.01, 8.92, 34.58], [-8.77, 8.42, 33.44], [-8.3, 10.13, 32.31], [-3.93, 8.19, 43.55], [-5.25, 9.4, 41.34], [-5.73, 7.69, 40.19], [-3.95, 8.18, 39.06], [-5.27, 9.39, 36.84], [-3.95, 8.19, 34.6], [-5.72, 7.7, 33.42], [-5.2, 9.44, 32.29], [-0.85, 7.46, 43.55], [-2.17, 8.67, 41.34], [-2.65, 6.96, 40.19], [-0.87, 7.45, 39.06], [-2.18, 8.66, 36.84], [-0.86, 7.46, 34.61], [-2.64, 6.97, 33.46], [-2.23, 8.7, 32.37], [-10.72, 1.6, 43.55], [-0.52, 2.81, 41.34], [-1.01, 1.1, 40.19], [-10.73, 1.59, 39.06], [-0.54, 2.81, 36.84], [-10.72, 1.61, 34.57], [-0.99, 1.11, 33.39], [-0.49, 2.83, 32.24], [-7.63, 0.87, 43.55], [-8.95, 2.08, 41.34], [-9.43, 0.37, 40.19], [-7.65, 0.86, 39.06], [-8.96, 2.07, 36.84], [-7.65, 0.87, 34.63], [-9.4, 0.39, 33.45], [-8.92, 2.08, 32.35], [-4.55, 0.14, 43.55], [-5.87, 1.35, 41.34], [-3.47, 9.89, 40.19], [-4.56, 0.13, 39.06], [-5.88, 1.34, 36.84], [-4.51, 0.13, 34.6], [-3.47, 9.91, 33.5], [-5.86, 1.35, 32.41], [1.41, 9.65, 43.55], [-2.78, 0.62, 41.34], [-0.39, 9.15, 40.19], [1.4, 9.64, 39.06], [-2.8, 0.61, 36.84], [1.43, 9.66, 34.57], [-0.36, 9.16, 33.45], [-2.76, 0.62, 32.24], [-8.45, 3.8, 43.55], [-9.77, 5.01, 41.34], [-10.25, 3.3, 40.19], [-8.47, 3.79, 39.06], [-9.79, 5.0, 36.84], [-8.44, 3.8, 34.61], [-10.23, 3.32, 33.45], [-9.73, 4.98, 32.37], [-5.37, 3.07, 43.55], [-6.69, 4.28, 41.34], [-7.17, 2.57, 40.19], [-5.39, 3.06, 39.06], [-6.7, 4.27, 36.84], [-5.35, 3.06, 34.61], [-7.14, 2.57, 33.51], [-6.67, 4.27, 32.36], [-2.29, 2.33, 43.55], [-3.61, 3.54, 41.34], [-4.09, 1.84, 40.19], [-2.3, 2.32, 39.06], [-3.62, 3.54, 36.84], [-2.26, 2.33, 34.56], [-4.04, 1.84, 33.43], [-3.59, 3.55, 32.33], [-9.28, 6.73, 43.55], [0.91, 7.94, 41.34], [0.43, 6.23, 40.19], [-9.29, 6.72, 39.06], [0.9, 7.93, 36.84], [-9.26, 6.72, 34.59], [0.46, 6.22, 33.48], [0.92, 7.94, 32.4], [-6.19, 5.99, 43.55], [-7.51, 7.2, 41.34], [-7.99, 5.5, 40.19], [-6.21, 5.98, 39.06], [-7.53, 7.2, 36.84], [-6.19, 6.0, 34.6], [-7.94, 5.51, 33.46], [-7.49, 7.21, 32.33], [-3.11, 5.26, 43.55], [-4.43, 6.47, 41.34], [-4.91, 4.76, 40.19], [-3.13, 5.25, 39.06], [-4.44, 6.46, 36.84], [-3.1, 5.26, 34.59], [-4.89, 4.77, 33.54], [-4.4, 6.49, 32.34], [-0.03, 4.53, 43.55], [-1.35, 5.74, 41.34], [-1.83, 4.03, 40.19], [-0.04, 4.52, 39.06], [-1.36, 5.73, 36.84], [-0.03, 4.51, 34.6], [-1.78, 4.05, 33.42], [-1.24, 5.78, 32.36]], "largest_force_eV_per_A": 0.078}, "notes_on_the_results": {"known_limit": "The crystals have begun to react or mix, which the values include, where atoms have lost at least half of their shortest bonds to their own crystal and are bonded to the other: 1 Se of Cu₂CdGeSe₄ (from Cu to Ti) and 2 Se of Cu₂CdGeSe₄ (from Cd to Ti). Against measurements of liquid metals on crystals with a gap, this method's works of separation did worse than predicting no change. They are those of ideal, clean faces, and can be many times the measured ones, above all on diamond, SiC and nitrides. Where a line on other endings gives only their values, their warnings weren't printed. Such an ending may have a field, charge in its bands, next to no gap or rearranged atoms, as about half of those in a test of junctions did. Our DFT code often warns that a k-mesh, which is shifted off Γ, lacks the crystal's symmetry. For 107 bulk crystals with that warning, the HSE06 gaps were within 0.1 eV of VASP's. Its effect on the slabs is untested.", "warnings": ["The Fermi level has reached r²SCAN's own valence band, whose carriers hold it back, so the barriers are less sure. The edges are read just behind the relaxed atoms.", "The interface has rearranged, moving an atom of Cu in Cu₂CdGeSe₄ by 2.5 Å. The work includes that, and another search could end elsewhere."]}, "run_times": ["structure search with the learned potential PET-MAD and D3 (240 atoms): 768 s on 16 vCPUs (AMD EPYC).", "r²SCAN+rVV10 potentials and edges of a bulk crystal in our DFT code (8 atoms): 15 s on 16 vCPUs (AMD EPYC).", "HSE06 band edges of a bulk crystal in our DFT code (8 atoms): 19 s on 16 vCPUs (AMD EPYC).", "r²SCAN+rVV10 relaxation of a slab in our DFT code, 5 runs (112 to 240 atoms): 52 to 2,706 s each on 16 vCPUs (AMD EPYC, Intel Xeon).", "r²SCAN+rVV10 single point of a slab in our DFT code, 2 runs (240 atoms): 713 to 732 s each on 60 vCPUs (AMD EPYC).", "r²SCAN+rVV10 single point of a slab in our DFT code, 3 runs (112 to 128 atoms): 187 to 777 s each on 16 vCPUs (AMD EPYC, Intel Xeon)."]}